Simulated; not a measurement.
{"material": "R-3m Ba₃Nb₂O₈(01-15) on P6₃/mmc K₃P(10-11)", "family": "junctions of semiconductors and insulators", "design": {"substrate": "K3P", "film": "Ba3Nb2O8", "fit": 1}, "method": "One abrupt interface between two stoichiometric slabs in vacuum, at 0 K, with the film strained to the substrate. Indices are on the axes of each space group's standard setting. Each crystal was relaxed beforehand in r²SCAN+rVV10 in VASP. The learned potential PET-MAD ranked its faces and endings, and with D3 chose the arrangement, and but for magnetic metals and some other magnets set the film's thinning and inner displacements and each slab's far face, which DFT holds as they are. r²SCAN+rVV10 in our DFT code (PAW, 480 eV, dipole correction) relaxed up to 6 Å on each side of the interface, and the same atoms of each slab alone, for up to three pairs of endings. The values are those of the pair with the highest work of separation less the cost of its two cuts, which is the potential's less what the bare slabs gain in DFT. Band edges are those of the unstrained bulk crystals in HSE06, plus any spin–orbit shift from r²SCAN in VASP, lined up by the atoms' potentials in each slab's middle, and followed to the interface along any field there.", "check_against_measurements": {"summary": "The valence offsets were compared with published measurements on 103 pairs, whatever face was measured, and the conduction offsets on 40, many of them derived from measured gaps. They were 0.91 and 0.93 eV off (root mean square). Half of the valence offsets were within 0.38 eV, but 19 missed by over 1 eV, and the worst by 3.9 eV. Sorted afterwards, those with a face that is said to be made neutral by a partly filled plane, or with a warning of a field, did no better than predicting no change, and those with a gap of over 6 eV were about 1.2 eV off. The work and the dipole are unchecked. About a fifth of the library was added after this comparison: most of its magnets, ordered alloys and semimetals, every crystal of over 24 atoms, and those with Pr, Nd or a noble gas.", "properties": {"valence offset": {"bar": "missed, with a mean error in a change of 0.92 eV, against a bar of 0.35 and 1.76 for predicting no change", "least_change_taken_as_resolved": "0.95 eV"}, "conduction offset": {"bar": "missed, with a mean error in a change of 0.70 eV, against a bar of 0.35 and 1.42 for predicting no change", "least_change_taken_as_resolved": "0.95 eV"}}}, "known_limit": "Our DFT code often warns that a k-mesh, which is shifted off Γ, lacks the crystal's symmetry. For 107 bulk crystals with that warning, the HSE06 gaps were within 0.1 eV of VASP's. Its effect on the slabs is untested.", "warnings": ["Nothing tests how far the two crystals would react in time, or whether this interface could be grown. Other faces, endings or oxygen contents can give very different values."], "caution": "Some of these results are doubtful; see the notes after them.", "substrate": {"formula": "K3P", "space_group": "P6_3/mmc", "lattice_lengths_A": [5.642, 5.642, 9.967], "face": "(10-11)", "cells_in_the_ending": 1, "outer_planes_before_relaxing": "K, K₂ at 0.7 Å, P at 1.5 Å, P at 2.2 Å", "on_the_relaxed_bare_face": "each element's outermost atom lies at a depth of 0.0 Å for K and 1.6 Å for P", "hse06_gap_eV": 0.87, "r2scan_rvv10_gap_without_spin_orbit_coupling_eV": 0.59, "spin_orbit_coupling_included": false, "bare_ionisation_energy_eV": 2.3, "bare_electron_affinity_eV": 1.43}, "film": {"formula": "Ba3Nb2O8", "space_group": "R-3m", "lattice_lengths_A": [6.006, 6.006, 21.349], "face": "(01-15)", "cells_in_the_ending": 1, "outer_planes_before_relaxing": "O₃, O at 0.8 Å, Ba₃Nb₂ at 1.3 Å, O at 1.9 Å", "on_the_relaxed_bare_face": "each element's outermost atom lies at a depth of 0.0 Å for O, 1.0 Å for Nb and 1.2 Å for Ba", "note": "The lattice lengths are the unstrained crystal's, and the bare levels the strained film's.", "hse06_gap_eV": 6.19, "r2scan_rvv10_gap_without_spin_orbit_coupling_eV": 5.24, "spin_orbit_coupling_included": true, "bare_ionisation_energy_eV": 7.58, "bare_electron_affinity_eV": 1.39}, "fit": "2 cells of Ba₃Nb₂O₈(01-15) on 2 of K₃P(10-11), with [12-3-1] along [1-210], in 125.2 Å² and 252 atoms; the film is strained by −2.4% and −4.7% in the plane and +2.9% along its normal", "values": {"valence_offset_eV": -3.95, "conduction_offset_eV": 1.36, "work_of_separation_J_per_m2": 0.55, "shortest_distance_across_A": 2.56, "interface_dipole_eV": 1.32, "alignment": "straddling (type I), with the lower conduction edge in K₃P and the higher valence edge in K₃P"}, "standard_errors": {}, "definitions": {"valence_offset_eV": "The film's valence edge less the substrate's.", "conduction_offset_eV": "The film's conduction edge less the substrate's.", "work_of_separation_J_per_m2": "The energy to part the interface into two relaxed slabs, with the film still strained.", "shortest_distance_across_A": "The shortest distance between an atom of the substrate and one of the film.", "interface_dipole_eV": "How far joining raises the film's levels against the substrate's, from where a common vacuum level puts them."}, "search": ["the learned potential PET-MAD, with D3's dispersion, relaxed 32 placings, and has a work of separation of 0.62 J/m² for this one", "K₃P ends, before relaxing and in one cell of its face, in K, K₂ at 0.7 Å, P at 1.5 Å, P at 2.2 Å", "Ba₃Nb₂O₈ ends, before relaxing and in one cell of its face, in O₃, O at 0.8 Å, Ba₃Nb₂ at 1.3 Å, O at 1.9 Å"], "other_endings": [], "bonding": "shortest distance across 2.56 Å (O–K, the film's atom first); contacts within 1.17 times their covalent radii and 0.7 Å of both atoms' shortest: O–K 9.6 per nm² at 2.56–3.00 Å, Ba–P 2.4 per nm² at 3.22–3.60 Å", "structure": {"cell_A": [[-11.284, 0.0, 0.0], [-2.821, -11.1, 0.0], [0.0, 0.0, 60.48]], "symbols": "K K K P P K K K K K K P P K K K K K K P P K K K K K K P P K K K K K K P P K K K K K K P P K K K K K K P P K K K K K K P P K K K K K K P P K K K K K K P P K K K K K K P P K K K K K K P P K K K O O O O Nb Ba Ba Ba Nb O O O O O O O O Nb Ba Ba Ba Nb O O O O O O O O Nb Ba Ba Ba Nb O O O O O O O O Nb Ba Ba Ba Nb O O O O O O O O Nb Ba Ba Ba Nb O O O O O O O O Nb Ba Ba Ba Nb O O O O O O O O Nb Ba Ba Ba Nb O O O O O O O O Nb Ba Ba Ba Nb O O O O O O O O Nb Ba Ba Ba Nb O O O O O O O O Nb Ba Ba Ba Nb O O O O O O O O Nb Ba Ba Ba Nb O O O O O O O O Nb Ba Ba Ba Nb O O O O", "substrate_atoms": 96, "positions_from_the_learned_potential_A": [[-5.65, -6.62, 7.15], [-8.47, -3.36, 7.5], [-8.46, -10.88, 7.57], [-5.65, -9.32, 8.75], [-5.65, -3.42, 9.14], [-8.46, -1.05, 10.02], [-8.47, -8.26, 9.86], [-5.64, -6.26, 10.76], [-8.46, -4.15, 11.33], [-5.64, -1.8, 12.04], [-5.64, -9.31, 12.17], [-8.46, -7.08, 12.86], [-8.46, -1.17, 13.59], [-8.46, -10.05, 14.31], [-5.64, -6.37, 14.32], [-8.46, -4.14, 15.04], [-5.64, -1.97, 15.79], [-5.64, -10.84, 16.52], [-8.46, -7.16, 16.53], [-5.64, -4.93, 17.25], [-8.46, -10.12, 17.98], [-5.64, -7.89, 18.7], [-8.46, -4.21, 18.71], [-5.64, -1.99, 19.43], [-5.64, -10.92, 20.18], [-8.46, -8.69, 20.9], [-5.64, -5.01, 20.91], [-8.46, -2.78, 21.63], [-5.64, -7.97, 22.37], [-8.46, -5.74, 23.09], [-5.64, -2.06, 23.1], [-5.64, -10.94, 23.82], [-8.46, -8.77, 24.57], [-5.64, -6.54, 25.29], [-8.46, -2.86, 25.3], [-5.64, -0.63, 26.02], [-8.46, -5.82, 26.75], [-5.38, -3.61, 27.55], [-2.79, -0.23, 27.61], [-8.3, -8.61, 28.36], [-5.37, -6.46, 28.88], [-8.46, -4.14, 29.73], [-5.68, -0.71, 29.42], [-5.57, -9.51, 30.2], [-5.57, -3.62, 30.87], [-7.94, -1.36, 32.03], [-8.19, -9.57, 32.08], [-5.7, -6.66, 32.19], [-11.29, -6.62, 7.15], [-2.82, -3.36, 7.5], [-2.82, -10.88, 7.57], [-11.29, -9.32, 8.75], [-11.29, -3.42, 9.14], [-2.82, -1.05, 10.02], [-2.83, -8.26, 9.86], [-11.28, -6.26, 10.76], [-2.82, -4.15, 11.33], [-11.28, -1.8, 12.04], [-11.29, -9.31, 12.17], [-2.82, -7.08, 12.86], [-2.82, -1.17, 13.59], [-2.82, -10.05, 14.31], [-11.28, -6.37, 14.32], [-2.82, -4.14, 15.04], [-11.28, -1.97, 15.79], [-11.28, -10.84, 16.52], [-2.82, -7.16, 16.53], [-11.28, -4.93, 17.25], [-2.82, -10.12, 17.98], [-11.28, -7.89, 18.7], [-2.82, -4.21, 18.71], [-11.28, -1.99, 19.43], [-11.28, -10.92, 20.18], [-2.82, -8.69, 20.9], [-11.28, -5.01, 20.91], [-2.82, -2.78, 21.63], [-11.28, -7.97, 22.37], [-2.82, -5.74, 23.09], [-11.28, -2.06, 23.1], [-11.28, -10.94, 23.82], [-2.82, -8.77, 24.57], [-11.28, -6.54, 25.29], [-2.82, -2.86, 25.3], [-11.28, -0.63, 26.02], [-2.82, -5.82, 26.75], [-11.49, -3.5, 27.6], [-11.33, -10.97, 27.61], [-2.99, -9.01, 28.13], [-11.57, -6.71, 28.81], [-2.61, -4.52, 31.71], [-11.34, -0.72, 30.57], [-11.16, -9.42, 30.57], [-10.8, -3.42, 32.25], [-3.43, -1.34, 32.11], [-2.83, -8.6, 31.83], [-9.93, -6.5, 32.02], [-7.9, -9.89, 53.33], [-11.27, -10.0, 53.32], [-8.88, -1.55, 52.97], [-4.86, -10.36, 52.83], [-11.0, -8.6, 52.21], [-13.54, -10.86, 52.28], [-6.64, -0.61, 52.22], [-3.89, -7.45, 52.02], [-6.53, -9.78, 52.16], [-12.74, -8.09, 51.75], [-4.94, -2.53, 51.45], [-7.05, -10.95, 50.83], [-10.14, -9.25, 50.68], [-9.73, -0.26, 49.98], [-3.09, -6.56, 49.75], [-3.63, -9.23, 50.09], [-6.74, -1.01, 49.47], [-4.19, -10.51, 48.89], [-5.59, -7.17, 48.77], [-12.59, -8.31, 48.83], [-8.42, -9.37, 48.8], [-8.37, -0.5, 48.74], [-5.81, -9.95, 48.19], [-10.96, -10.12, 47.67], [-8.88, -1.89, 47.66], [-2.98, -10.74, 47.52], [-4.12, -7.55, 46.71], [-6.01, -2.63, 46.56], [-8.1, -10.86, 46.57], [-12.54, -8.27, 45.99], [-5.85, -1.14, 45.5], [-10.02, -8.93, 45.42], [-5.8, -10.05, 45.42], [-10.04, -0.05, 45.41], [-2.93, -7.84, 45.33], [-7.52, -0.72, 44.84], [-2.77, -6.35, 44.27], [-3.51, -9.22, 44.26], [-4.66, -1.42, 44.12], [-8.62, -9.33, 43.31], [-11.92, -9.97, 43.16], [-9.77, -1.55, 43.18], [-5.76, -10.05, 42.6], [-11.76, -8.47, 42.11], [-3.23, -10.71, 42.03], [-7.48, -0.73, 42.02], [-4.67, -7.38, 42.01], [-7.43, -9.62, 41.93], [-2.14, -8.05, 41.45], [-5.85, -2.58, 40.88], [-8.01, -11.0, 40.87], [-10.57, -8.75, 40.72], [-10.29, -0.01, 39.92], [-3.72, -6.2, 39.77], [-4.4, -8.88, 39.78], [-7.42, -0.67, 39.17], [-4.94, -10.26, 38.72], [-4.89, -1.39, 38.69], [-13.33, -8.08, 38.74], [-9.09, -9.16, 38.75], [-9.12, -0.33, 38.53], [-6.6, -9.82, 38.06], [-11.97, -10.0, 37.38], [-9.6, -1.81, 37.56], [-3.8, -10.47, 37.28], [-5.0, -7.08, 36.28], [-6.67, -2.36, 36.22], [-8.99, -10.49, 36.42], [-13.23, -7.8, 35.85], [-6.59, -0.77, 35.28], [-10.88, -8.78, 35.43], [-6.46, -9.77, 35.41], [-13.75, -10.97, 35.22], [-3.63, -7.51, 35.12], [-8.32, -0.48, 34.63], [-3.43, -6.16, 33.86], [-4.03, -9.03, 34.21], [-5.35, -0.58, 33.92], [-6.49, -4.34, 53.33], [-9.86, -4.45, 53.32], [-10.29, -7.1, 52.97], [-3.45, -4.81, 52.83], [-9.58, -3.04, 52.21], [-12.13, -5.31, 52.28], [-8.05, -6.16, 52.22], [-2.48, -1.9, 52.02], [-5.12, -4.24, 52.16], [-11.33, -2.54, 51.75], [-6.35, -8.08, 51.45], [-5.64, -5.4, 50.83], [-8.73, -3.7, 50.68], [-11.14, -5.81, 49.98], [-1.68, -1.01, 49.75], [-2.22, -3.68, 50.09], [-8.15, -6.56, 49.47], [-2.78, -4.96, 48.89], [-4.18, -1.62, 48.77], [-11.18, -2.76, 48.83], [-7.01, -3.82, 48.8], [-9.78, -6.05, 48.74], [-4.4, -4.4, 48.19], [-9.55, -4.57, 47.67], [-10.29, -7.44, 47.66], [-1.57, -5.19, 47.52], [-2.71, -2.0, 46.71], [-7.42, -8.18, 46.56], [-6.69, -5.32, 46.57], [-11.13, -2.72, 45.99], [-7.26, -6.69, 45.5], [-8.61, -3.38, 45.42], [-4.39, -4.5, 45.42], [-11.45, -5.6, 45.41], [-1.52, -2.29, 45.33], [-8.93, -6.27, 44.84], [-1.36, -0.8, 44.27], [-2.1, -3.67, 44.26], [-6.07, -6.97, 44.12], [-7.21, -3.78, 43.31], [-10.51, -4.42, 43.16], [-11.18, -7.1, 43.18], [-4.35, -4.5, 42.6], [-10.34, -2.92, 42.11], [-1.82, -5.16, 42.03], [-8.89, -6.28, 42.02], [-3.26, -1.83, 42.01], [-6.02, -4.07, 41.93], [-0.73, -2.5, 41.45], [-7.26, -8.13, 40.88], [-6.6, -5.45, 40.87], [-9.16, -3.2, 40.72], [-11.7, -5.56, 39.92], [-2.31, -0.65, 39.77], [-2.99, -3.33, 39.78], [-8.79, -6.15, 39.22], [-3.57, -4.7, 38.71], [-6.27, -6.97, 38.66], [-11.93, -2.59, 38.71], [-7.76, -3.59, 38.64], [-10.49, -5.89, 38.55], [-5.27, -4.31, 38.05], [-10.36, -4.5, 37.34], [-10.97, -7.43, 37.68], [-2.43, -4.92, 37.27], [-3.57, -1.7, 36.53], [-8.1, -7.72, 36.63], [-7.49, -4.97, 35.42], [-11.9, -2.43, 35.92], [-8.2, -6.65, 35.15], [-9.33, -3.14, 35.17], [-5.04, -4.23, 35.34], [-12.26, -5.17, 35.11], [-2.29, -2.01, 35.23], [-9.99, -6.43, 34.68], [-2.08, -0.48, 34.27], [-2.87, -3.39, 34.17], [-7.46, -7.67, 33.8]], "relaxed_positions_A": [[-5.65, -6.62, 7.15], [-8.47, -3.36, 7.5], [-8.46, -10.88, 7.57], [-5.65, -9.32, 8.75], [-5.65, -3.42, 9.14], [-8.46, -1.05, 10.02], [-8.47, -8.26, 9.86], [-5.64, -6.26, 10.76], [-8.46, -4.15, 11.33], [-5.64, -1.8, 12.04], [-5.64, -9.31, 12.17], [-8.46, -7.08, 12.86], [-8.46, -1.17, 13.59], [-8.46, -10.05, 14.31], [-5.64, -6.37, 14.32], [-8.46, -4.14, 15.04], [-5.64, -1.97, 15.79], [-5.64, -10.84, 16.52], [-8.46, -7.16, 16.53], [-5.64, -4.93, 17.25], [-8.46, -10.12, 17.98], [-5.64, -7.89, 18.7], [-8.46, -4.21, 18.71], [-5.64, -1.99, 19.43], [-5.64, -10.92, 20.18], [-8.46, -8.69, 20.9], [-5.64, -5.01, 20.91], [-8.46, -2.78, 21.63], [-5.64, -7.97, 22.37], [-8.46, -5.74, 23.09], [-5.64, -2.06, 23.1], [-5.64, -10.94, 23.82], [-8.46, -8.77, 24.57], [-5.64, -6.54, 25.29], [-8.46, -2.86, 25.3], [-5.64, -0.63, 26.02], [-8.46, -5.82, 26.75], [-5.39, -3.61, 27.59], [-2.8, 0.03, 27.39], [-8.4, -8.67, 28.35], [-5.51, -6.5, 28.84], [-8.51, -4.12, 29.75], [-5.5, -0.78, 29.45], [-5.64, -9.6, 30.17], [-5.71, -3.69, 31.13], [-8.14, -1.31, 31.96], [-8.26, -9.63, 32.12], [-5.66, -6.99, 32.13], [-11.29, -6.62, 7.15], [-2.82, -3.36, 7.5], [-2.82, -10.88, 7.57], [-11.29, -9.32, 8.75], [-11.29, -3.42, 9.14], [-2.82, -1.05, 10.02], [-2.83, -8.26, 9.86], [-11.28, -6.26, 10.76], [-2.82, -4.15, 11.33], [-11.28, -1.8, 12.04], [-11.29, -9.31, 12.17], [-2.82, -7.08, 12.86], [-2.82, -1.17, 13.59], [-2.82, -10.05, 14.31], [-11.28, -6.37, 14.32], [-2.82, -4.14, 15.04], [-11.28, -1.97, 15.79], [-11.28, -10.84, 16.52], [-2.82, -7.16, 16.53], [-11.28, -4.93, 17.25], [-2.82, -10.12, 17.98], [-11.28, -7.89, 18.7], [-2.82, -4.21, 18.71], [-11.28, -1.99, 19.43], [-11.28, -10.92, 20.18], [-2.82, -8.69, 20.9], [-11.28, -5.01, 20.91], [-2.82, -2.78, 21.63], [-11.28, -7.97, 22.37], [-2.82, -5.74, 23.09], [-11.28, -2.06, 23.1], [-11.28, -10.94, 23.82], [-2.82, -8.77, 24.57], [-11.28, -6.54, 25.29], [-2.82, -2.86, 25.3], [-11.28, -0.63, 26.02], [-2.82, -5.82, 26.75], [-11.47, -3.55, 27.46], [-11.31, -10.99, 27.6], [-2.97, -8.95, 28.13], [-11.54, -6.69, 28.78], [-2.61, -4.55, 31.57], [-11.44, -0.8, 30.27], [-11.19, -9.37, 30.6], [-10.87, -3.37, 32.23], [-3.26, -1.29, 32.12], [-2.86, -8.75, 31.74], [-9.87, -6.44, 32.03], [-7.89, -9.91, 53.28], [-11.26, -10.03, 53.26], [-8.87, -1.58, 52.91], [-4.85, -10.39, 52.77], [-10.99, -8.62, 52.16], [-13.53, -10.89, 52.23], [-6.63, -0.64, 52.16], [-3.89, -7.48, 51.97], [-6.52, -9.81, 52.11], [-12.73, -8.12, 51.7], [-4.93, -2.56, 51.4], [-7.05, -10.98, 50.78], [-10.14, -9.28, 50.63], [-9.73, -0.29, 49.93], [-3.08, -6.58, 49.69], [-3.63, -9.26, 50.03], [-6.73, -1.04, 49.42], [-4.19, -10.54, 48.83], [-5.59, -7.2, 48.71], [-12.58, -8.34, 48.77], [-8.42, -9.4, 48.75], [-8.37, -0.53, 48.69], [-5.81, -9.98, 48.14], [-10.96, -10.15, 47.61], [-8.88, -1.91, 47.6], [-2.98, -10.77, 47.46], [-4.11, -7.58, 46.65], [-6.0, -2.66, 46.5], [-8.09, -10.89, 46.52], [-12.54, -8.3, 45.94], [-5.84, -1.17, 45.45], [-10.01, -8.96, 45.37], [-5.79, -10.07, 45.36], [-10.04, -0.08, 45.35], [-2.92, -7.87, 45.27], [-7.51, -0.75, 44.79], [-2.76, -6.38, 44.22], [-3.5, -9.25, 44.21], [-4.65, -1.45, 44.07], [-8.61, -9.36, 43.26], [-11.91, -9.99, 43.11], [-9.77, -1.57, 43.12], [-5.75, -10.08, 42.54], [-11.75, -8.5, 42.05], [-3.22, -10.74, 41.97], [-7.47, -0.75, 41.97], [-4.66, -7.41, 41.96], [-7.42, -9.65, 41.88], [-2.14, -8.08, 41.39], [-5.85, -2.61, 40.82], [-8.0, -11.03, 40.81], [-10.56, -8.78, 40.67], [-10.29, -0.04, 39.86], [-3.71, -6.22, 39.71], [-4.39, -8.9, 39.72], [-7.42, -0.69, 39.12], [-4.93, -10.29, 38.65], [-4.9, -1.46, 38.6], [-13.38, -8.09, 38.59], [-9.09, -9.19, 38.67], [-9.11, -0.34, 38.47], [-6.59, -9.77, 38.04], [-11.91, -10.0, 37.33], [-9.58, -1.81, 37.49], [-3.68, -10.42, 37.28], [-4.94, -7.4, 36.39], [-6.59, -2.34, 36.19], [-8.98, -10.44, 36.34], [-13.21, -7.8, 35.7], [-6.58, -0.76, 35.25], [-10.85, -8.73, 35.36], [-6.44, -9.72, 35.4], [-13.71, -10.9, 35.12], [-3.65, -7.48, 35.08], [-8.3, -0.49, 34.56], [-3.59, -6.06, 33.9], [-4.05, -8.96, 34.09], [-5.27, -0.73, 33.95], [-6.48, -4.36, 53.28], [-9.85, -4.48, 53.26], [-10.28, -7.13, 52.91], [-3.44, -4.84, 52.77], [-9.58, -3.07, 52.16], [-12.12, -5.34, 52.23], [-8.04, -6.19, 52.16], [-2.48, -1.93, 51.97], [-5.11, -4.26, 52.11], [-11.32, -2.57, 51.7], [-6.34, -8.11, 51.4], [-5.64, -5.43, 50.78], [-8.73, -3.73, 50.63], [-11.14, -5.84, 49.93], [-1.67, -1.03, 49.69], [-2.22, -3.71, 50.03], [-8.14, -6.59, 49.42], [-2.78, -4.99, 48.83], [-4.18, -1.65, 48.71], [-11.17, -2.79, 48.77], [-7.01, -3.85, 48.75], [-9.78, -6.08, 48.69], [-4.4, -4.43, 48.14], [-9.55, -4.6, 47.61], [-10.29, -7.46, 47.6], [-1.57, -5.22, 47.46], [-2.7, -2.03, 46.65], [-7.41, -8.21, 46.5], [-6.68, -5.34, 46.52], [-11.13, -2.75, 45.94], [-7.25, -6.72, 45.45], [-8.6, -3.41, 45.37], [-4.38, -4.52, 45.36], [-11.45, -5.63, 45.35], [-1.51, -2.32, 45.27], [-8.92, -6.3, 44.79], [-1.35, -0.83, 44.22], [-2.09, -3.7, 44.21], [-6.06, -7.0, 44.07], [-7.2, -3.81, 43.26], [-10.5, -4.44, 43.11], [-11.18, -7.12, 43.12], [-4.34, -4.53, 42.54], [-10.34, -2.95, 42.05], [-1.81, -5.19, 41.97], [-8.88, -6.3, 41.97], [-3.25, -1.86, 41.96], [-6.01, -4.1, 41.88], [-0.73, -2.53, 41.39], [-7.26, -8.16, 40.82], [-6.59, -5.48, 40.81], [-9.15, -3.23, 40.67], [-11.7, -5.59, 39.86], [-2.3, -0.67, 39.71], [-2.98, -3.35, 39.72], [-8.81, -6.2, 39.19], [-3.54, -4.73, 38.64], [-6.26, -6.98, 38.59], [-11.94, -2.6, 38.61], [-7.76, -3.65, 38.46], [-10.49, -5.91, 38.49], [-5.23, -4.31, 38.02], [-10.29, -4.49, 37.33], [-10.98, -7.45, 37.62], [-2.25, -4.99, 37.34], [-3.2, -1.37, 36.77], [-8.15, -7.7, 36.63], [-7.46, -4.97, 35.56], [-11.84, -2.42, 35.86], [-8.21, -6.6, 35.18], [-9.36, -3.15, 35.09], [-5.33, -4.01, 34.31], [-12.36, -5.12, 35.01], [-2.24, -1.92, 35.29], [-9.99, -6.32, 34.69], [-2.02, -0.43, 34.27], [-2.93, -3.29, 34.28], [-7.47, -7.64, 33.83]], "largest_force_eV_per_A": 0.059}, "notes_on_the_results": {"warnings": ["The joined cell has rearranged, moving an atom of K in K₃P by 1.9 Å, and another search could end elsewhere.", "Alone, the slab of Ba₃Nb₂O₈ has rearranged, moving an atom of O by 2.1 Å. Its bare levels are that slab's, and the work is measured against it."]}, "run_times": ["structure search with the learned potential PET-MAD and D3 (252 atoms): 908 s on 16 vCPUs (AMD EPYC).", "r²SCAN+rVV10 potentials and edges of a bulk crystal in our DFT code, 2 runs (8 to 13 atoms): 6 to 7 s each on 16 vCPUs (AMD EPYC).", "HSE06 band edges of a bulk crystal in our DFT code, 2 runs (8 to 13 atoms): 8 to 11 s each on 16 vCPUs (AMD EPYC).", "r²SCAN+rVV10 relaxation of a slab in our DFT code, 2 runs (156 to 252 atoms): 408 to 2,115 s each on 16 vCPUs (AMD EPYC, Intel Xeon).", "r²SCAN+rVV10 single point of a slab in our DFT code, 2 runs (156 to 252 atoms): 71 to 371 s each on 16 vCPUs (AMD EPYC).", "r²SCAN+rVV10 relaxation of a slab in our DFT code (96 atoms): 201 s on 16 vCPUs (AMD EPYC).", "r²SCAN+rVV10 single point of a slab in our DFT code (96 atoms): 198 s on 16 vCPUs (AMD EPYC)."]}